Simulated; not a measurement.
{"material": "Cmcm TaB(010) on Ibam Ba₂ZnAs₂(010)", "family": "metals on semiconductors and insulators", "design": {"substrate": "Ba2ZnAs2", "film": "TaB", "fit": 1}, "method": "One abrupt interface between two stoichiometric slabs in vacuum, at 0 K, with the film strained to the substrate. Indices are on the axes of each space group's standard setting. Each crystal was relaxed beforehand in r²SCAN+rVV10 in VASP. The learned potential PET-MAD ranked its faces and endings, and with D3 chose the arrangement, and but for magnetic metals and some other magnets set the film's thinning and inner displacements and each slab's far face, which DFT holds as they are. r²SCAN+rVV10 in our DFT code (PAW, 480 eV, dipole correction) relaxed up to 6 Å on each side of the interface, and the same atoms of each slab alone, for up to three pairs of endings. The values are those of the pair with the highest work of separation less the cost of its two cuts, which is the potential's less what the bare slabs gain in DFT. Band edges are those of the unstrained bulk crystals in HSE06, plus any spin–orbit shift from r²SCAN in VASP, lined up by the atoms' potentials in each slab's middle, and followed to the interface along any field there.", "check_against_measurements": {"summary": "The barriers were compared with published measurements on 249 pairs, whatever face was measured and with a pair's two barriers related by its measured gap, and were 0.45 eV off for electrons and 0.53 for holes (root mean square), with the largest misses on wide gaps. Their differences between two substrates under one metal beat predicting none, though for electrons only narrowly without the gaps of over 5 eV, but those between two metals on one substrate didn't: they were 0.44 eV off against 0.38, though 70% of those measured at 0.2 eV or more had the right sign. The works were compared with those of 62 pairs, mostly from liquid drops on ceramics or glass and then raised by 28% (the median by which the solid metals' calculated surface energies exceed their liquids' measured surface tensions), and were 0.76 J/m² too high on average, most of all on nitrides, SiC and diamond, and their differences were worse than predicting none (1.04 against 0.54 J/m²). The dipole is unchecked. Where two metals' barriers were calculated to differ by 0.65 eV or more, the measured difference was typically a third of that, so a ranking of metals is the calculation's, and may not hold in real contacts. The 25 electron barriers that were calculated at 0.6 eV or less, with 1.5 eV or more for holes, were 0.5 eV too low on average. About a fifth of the library was added after this comparison: most of its magnets, ordered alloys and semimetals, every crystal of over 24 atoms, and those with Pr, Nd or a noble gas. Eleven electron barriers with those metals, seven of them Cr's, were then 0.77 eV off, or 0.43 without Cr on BN, which was 2.2 eV too low. Three more were stopped unfinished.", "properties": {"electron barrier": {"bar": "missed, with an error in a change of substrate of 0.63 eV, against a bar of 0.40 and 1.31 for predicting no change", "least_change_taken_as_resolved": "0.65 eV"}, "hole barrier": {"bar": "missed, with an error in a change of substrate of 0.80 eV, against a bar of 0.40 and 1.71 for predicting no change", "least_change_taken_as_resolved": "0.8 eV"}}, "failed": {"a barrier's change between two metals on one substrate": "an error of 0.44 eV, against a bar of 0.40 and 0.38 for predicting no change", "work of separation": "an error in a change of 1.04 J/m², against a bar of 0.45 and 0.54 for predicting no change"}}, "known_limit": "Against measurements of liquid metals on crystals with a gap, this method's works of separation did worse than predicting no change. They are those of ideal, clean faces, and can be many times the measured ones, above all on diamond, SiC and nitrides. Our DFT code often warns that a k-mesh, which is shifted off Γ, lacks the crystal's symmetry. For 107 bulk crystals with that warning, the HSE06 gaps were within 0.1 eV of VASP's. Its effect on the slabs is untested.", "warnings": ["Nothing tests how far the two crystals would react in time, or whether this interface could be grown. Other faces, endings or oxygen contents can give very different values."], "caution": "Some of these results are doubtful; see the notes after them.", "substrate": {"formula": "Ba2ZnAs2", "space_group": "Ibam", "lattice_lengths_A": [6.881, 13.437, 6.543], "face": "(010)", "cells_in_the_ending": 1, "outer_planes_before_relaxing": "Ba₂, As₂ at 0.4 Å, Zn₂ at 1.9 Å", "on_the_relaxed_bare_face": "each element's outermost atom lies at a depth of 0.0 Å for Ba, 0.4 Å for As and 1.9 Å for Zn", "hse06_gap_eV": 1.12, "r2scan_rvv10_gap_without_spin_orbit_coupling_eV": 0.87, "spin_orbit_coupling_included": true, "bare_ionisation_energy_eV": 2.93, "bare_electron_affinity_eV": 1.82}, "film": {"formula": "TaB", "space_group": "Cmcm", "lattice_lengths_A": [3.273, 8.664, 3.15], "face": "(010)", "cells_in_the_ending": 1, "outer_planes_before_relaxing": "Ta, B at 0.7 Å, B at 1.8 Å, Ta at 2.5 Å", "on_the_relaxed_bare_face": "each element's outermost atom lies at a depth of 0.0 Å for Ta and 0.8 Å for B", "note": "The lattice lengths are the unstrained crystal's, and the bare levels the strained film's.", "bare_work_function_eV": 4.52}, "fit": "9 cells of TaB(010) on 2 of Ba₂ZnAs₂(010), with [100] along [101], in 90.0 Å² and 188 atoms; the film is strained by +1.7% and −4.6% in the plane and +1.1% along its normal", "values": {"electron_barrier_eV": 0.12, "hole_barrier_eV": 1.0, "work_of_separation_J_per_m2": 1.57, "shortest_distance_across_A": 2.65, "interface_dipole_eV": 2.58}, "standard_errors": {"electron_barrier_eV": 0.2, "hole_barrier_eV": 0.2, "interface_dipole_eV": 0.2}, "definitions": {"electron_barrier_eV": "The substrate's conduction edge less the Fermi level.", "hole_barrier_eV": "The Fermi level less the substrate's valence edge.", "work_of_separation_J_per_m2": "The energy to part the interface into two relaxed slabs, with the film still strained.", "shortest_distance_across_A": "The shortest distance between an atom of the substrate and one of the film.", "interface_dipole_eV": "How far joining raises the film's levels against the substrate's, from where a common vacuum level puts them.", "standard_errors": "Rough allowances for tied endings, a field in a slab, charge in r²SCAN's bands or a semimetal's gap on the k-mesh. They aren't statistical, and leave out the method's own error."}, "search": ["the learned potential PET-MAD, with D3's dispersion, relaxed 32 placings of 2 pairs of endings, and has a work of separation of 1.57 J/m² for this one", "Ba₂ZnAs₂ ends, before relaxing and in one cell of its face, in Ba₂, As₂ at 0.4 Å, Zn₂ at 1.9 Å", "TaB ends, before relaxing and in one cell of its face, in Ta, B at 0.7 Å, B at 1.8 Å, Ta at 2.5 Å"], "other_endings": ["in the same DFT with TaB ending in B, Ta at 0.7 Å, Ta at 2.5 Å, which ranks 0.55 J/m² behind: electron barrier 0.79 eV, hole barrier 0.32 eV, dipole +2.24 eV and work of separation 0.94 J/m², with a bare work function of 4.85 eV for TaB and Ta–As nearest across (its joined cell's furthest atom, of Ta, moved 0.87 Å)"], "bonding": "shortest distance across 2.65 Å (Ta–As, the film's atom first); contacts within 1.17 times their covalent radii and 0.7 Å of both atoms' shortest: Ta–As 8.9 per nm² at 2.65–3.24 Å, Ta–Ba 5.6 per nm² at 2.76–3.47 Å, B–Ba 3.3 per nm² at 3.31–3.46 Å", "structure": {"cell_A": [[6.543, 6.881, 0.0], [-6.543, 6.881, 0.0], [0.0, 0.0, 51.2]], "symbols": "Ba Ba As As Zn Zn As As Ba Ba Ba Ba As As Zn Zn As As Ba Ba Ba Ba As As Zn Zn As As Ba Ba Ba Ba As As Zn Zn As As Ba Ba Ba Ba As As Zn Zn As As Ba Ba Ba Ba As As Zn Zn As As Ba Ba Ba Ba As As Zn Zn As As Ba Ba Ba Ba As As Zn Zn As As Ba Ba Ta B B Ta Ta B B Ta Ta B B Ta Ta B B Ta Ta B B Ta Ta B B Ta Ta B B Ta Ta B B Ta Ta B B Ta Ta B B Ta Ta B B Ta Ta B B Ta Ta B B Ta Ta B B Ta Ta B B Ta Ta B B Ta Ta B B Ta Ta B B Ta Ta B B Ta Ta B B Ta Ta B B Ta Ta B B Ta Ta B B Ta Ta B B Ta Ta B B Ta Ta B B Ta Ta B B Ta", "substrate_atoms": 80, "positions_from_the_learned_potential_A": [[-0.0, 5.43, 6.85], [-3.27, 8.34, 6.85], [3.27, 4.83, 7.3], [-0.0, 8.94, 7.3], [1.64, 3.45, 8.74], [-1.64, 10.33, 8.75], [-3.27, 8.93, 10.13], [-0.0, 4.84, 10.13], [-0.0, 8.22, 10.59], [3.27, 5.55, 10.59], [-3.27, 8.98, 13.53], [0.0, 4.78, 13.53], [-0.0, 8.27, 13.96], [3.27, 5.5, 13.96], [4.91, 6.88, 15.4], [1.64, 6.88, 15.4], [0.0, 5.5, 16.85], [-3.27, 8.27, 16.85], [3.27, 4.78, 17.27], [-0.0, 8.98, 17.27], [0.0, 5.54, 20.25], [-3.27, 8.22, 20.25], [3.27, 4.83, 20.67], [-0.0, 8.94, 20.67], [1.64, 3.44, 22.12], [-1.64, 10.32, 22.12], [-3.27, 8.94, 23.57], [0.0, 4.83, 23.57], [-0.0, 8.22, 23.99], [3.27, 5.54, 23.99], [-3.24, 8.9, 26.88], [0.0, 4.87, 26.87], [0.0, 8.2, 27.39], [3.26, 5.54, 27.37], [-1.62, 6.81, 29.02], [-4.9, 6.93, 28.89], [0.02, 5.51, 30.9], [-3.21, 8.04, 30.65], [3.48, 4.48, 30.36], [0.02, 9.14, 30.41], [-0.0, 12.31, 6.85], [3.27, 8.34, 6.85], [-3.28, 4.83, 7.3], [-0.0, 2.06, 7.3], [1.64, 10.33, 8.74], [-1.64, 3.45, 8.75], [3.27, 8.93, 10.13], [-0.0, 11.72, 10.13], [-0.0, 1.34, 10.59], [-3.27, 5.55, 10.59], [3.27, 8.98, 13.53], [0.0, 11.66, 13.53], [-0.0, 1.39, 13.96], [-3.27, 5.5, 13.96], [-1.64, 6.88, 15.4], [-4.91, 6.88, 15.4], [0.0, 12.38, 16.85], [3.27, 8.27, 16.85], [-3.27, 4.78, 17.27], [-0.0, 2.1, 17.27], [0.0, 12.42, 20.25], [3.27, 8.22, 20.25], [-3.27, 4.83, 20.67], [-0.0, 2.06, 20.67], [1.64, 10.32, 22.12], [-1.64, 3.44, 22.12], [3.27, 8.94, 23.57], [0.0, 11.71, 23.57], [-0.0, 1.34, 23.99], [-3.27, 5.54, 23.99], [3.25, 8.91, 26.88], [-0.0, 11.72, 26.92], [0.0, 1.39, 27.4], [-3.25, 5.54, 27.37], [4.9, 6.93, 28.9], [1.64, 6.81, 29.01], [-0.0, 12.49, 30.44], [3.23, 8.05, 30.66], [-3.47, 4.51, 30.37], [0.01, 2.29, 30.45], [5.47, 5.79, 44.35], [-5.43, 5.79, 43.55], [0.02, 0.06, 42.6], [-4.34, 6.93, 41.82], [0.02, 0.06, 40.01], [-4.34, 6.94, 39.26], [5.48, 5.79, 38.22], [-5.43, 5.78, 37.46], [5.47, 5.77, 35.61], [-5.42, 5.79, 34.81], [0.02, 0.06, 33.9], [-4.33, 7.0, 33.03], [1.11, 1.2, 44.35], [-3.25, 8.08, 43.55], [2.2, 2.35, 42.6], [-2.16, 9.23, 41.82], [2.2, 2.35, 40.01], [-2.16, 9.23, 39.26], [1.11, 1.2, 38.22], [-3.25, 8.08, 37.47], [1.11, 1.18, 35.66], [-3.26, 8.07, 34.89], [2.2, 2.36, 33.95], [-2.23, 9.18, 33.08], [3.29, 3.5, 44.35], [-1.07, 10.38, 43.55], [4.38, 4.64, 42.6], [0.02, 11.52, 41.82], [4.38, 4.64, 40.01], [0.02, 11.52, 39.26], [3.29, 3.5, 38.22], [-1.06, 10.38, 37.46], [3.31, 3.51, 35.64], [-1.07, 10.38, 34.79], [4.35, 4.65, 33.79], [0.01, 11.57, 33.02], [1.11, 10.38, 44.35], [-3.25, 3.5, 43.55], [-4.34, 4.64, 42.6], [-2.16, 4.64, 41.82], [-4.34, 4.64, 40.01], [-2.16, 4.64, 39.26], [1.11, 10.38, 38.22], [-3.26, 3.5, 37.47], [1.11, 10.38, 35.59], [-3.25, 3.49, 34.86], [-4.31, 4.65, 33.79], [-2.03, 4.62, 33.16], [-3.25, 5.79, 44.35], [-1.07, 5.79, 43.55], [-2.16, 6.94, 42.6], [0.02, 6.93, 41.82], [-2.16, 6.94, 40.01], [0.02, 6.94, 39.26], [-3.25, 5.79, 38.22], [-1.07, 5.8, 37.48], [-3.26, 5.78, 35.63], [-1.06, 5.8, 34.95], [-2.16, 6.92, 33.91], [0.01, 6.91, 33.14], [-1.07, 8.08, 44.35], [1.11, 8.08, 43.55], [0.02, 9.23, 42.6], [2.2, 9.23, 41.82], [0.02, 9.23, 40.01], [2.2, 9.23, 39.26], [-1.07, 8.08, 38.22], [1.11, 8.09, 37.46], [-1.07, 8.1, 35.63], [1.11, 8.09, 34.87], [0.02, 9.24, 33.79], [2.27, 9.18, 33.08], [3.29, 8.08, 44.35], [-1.07, 1.2, 43.55], [-2.16, 2.35, 42.6], [0.02, 2.35, 41.82], [-2.16, 2.35, 40.01], [0.02, 2.35, 39.26], [3.29, 8.08, 38.22], [-1.07, 1.19, 37.47], [3.29, 8.08, 35.66], [-1.09, 1.18, 34.91], [-2.15, 2.35, 33.93], [0.04, 2.37, 33.28], [-1.07, 3.5, 44.35], [1.11, 3.5, 43.55], [0.02, 4.64, 42.6], [2.2, 4.64, 41.82], [0.02, 4.64, 40.01], [2.2, 4.64, 39.26], [-1.07, 3.5, 38.22], [1.12, 3.49, 37.48], [-1.08, 3.48, 35.7], [1.12, 3.5, 34.99], [0.02, 4.64, 34.05], [2.07, 4.63, 33.15], [1.11, 5.79, 44.35], [3.29, 5.79, 43.55], [2.2, 6.94, 42.6], [4.38, 6.93, 41.82], [2.2, 6.94, 40.01], [4.38, 6.94, 39.26], [1.11, 5.79, 38.22], [3.3, 5.79, 37.47], [1.13, 5.81, 35.69], [3.3, 5.79, 34.82], [2.19, 6.93, 33.9], [4.37, 6.99, 33.01]], "relaxed_positions_A": [[-0.0, 5.43, 6.85], [-3.27, 8.34, 6.85], [3.27, 4.83, 7.3], [-0.0, 8.94, 7.3], [1.64, 3.45, 8.74], [-1.64, 10.33, 8.75], [-3.27, 8.93, 10.13], [-0.0, 4.84, 10.13], [-0.0, 8.22, 10.59], [3.27, 5.55, 10.59], [-3.27, 8.98, 13.53], [0.0, 4.78, 13.53], [0.0, 8.27, 13.96], [3.27, 5.5, 13.96], [4.91, 6.88, 15.4], [1.64, 6.88, 15.4], [0.0, 5.5, 16.85], [-3.27, 8.27, 16.85], [3.27, 4.78, 17.27], [0.0, 8.98, 17.27], [0.0, 5.54, 20.25], [-3.27, 8.22, 20.25], [3.27, 4.83, 20.67], [0.0, 8.94, 20.67], [1.64, 3.44, 22.12], [-1.64, 10.32, 22.12], [-3.27, 8.94, 23.57], [0.0, 4.83, 23.57], [0.0, 8.22, 23.99], [3.27, 5.54, 23.99], [-3.22, 8.92, 26.94], [0.01, 4.86, 26.95], [0.01, 8.19, 27.32], [3.28, 5.54, 27.36], [-1.62, 6.82, 29.0], [-4.89, 6.92, 28.89], [0.02, 5.56, 30.83], [-3.2, 8.06, 30.63], [3.47, 4.53, 30.42], [0.02, 9.11, 30.42], [-0.0, 12.31, 6.85], [3.27, 8.34, 6.85], [-3.28, 4.83, 7.3], [-0.0, 2.06, 7.3], [1.64, 10.33, 8.74], [-1.64, 3.45, 8.75], [3.27, 8.93, 10.13], [-0.0, 11.72, 10.13], [-0.0, 1.34, 10.59], [-3.27, 5.55, 10.59], [3.27, 8.98, 13.53], [0.0, 11.66, 13.53], [0.0, 1.39, 13.96], [-3.27, 5.5, 13.96], [-1.64, 6.88, 15.4], [-4.91, 6.88, 15.4], [0.0, 12.38, 16.85], [3.27, 8.27, 16.85], [-3.27, 4.78, 17.27], [0.0, 2.1, 17.27], [0.0, 12.42, 20.25], [3.27, 8.22, 20.25], [-3.27, 4.83, 20.67], [0.0, 2.06, 20.67], [1.64, 10.32, 22.12], [-1.64, 3.44, 22.12], [3.27, 8.94, 23.57], [0.0, 11.71, 23.57], [0.0, 1.34, 23.99], [-3.27, 5.54, 23.99], [3.23, 8.92, 26.94], [0.01, 11.7, 26.96], [0.01, 1.38, 27.4], [-3.26, 5.53, 27.37], [4.9, 6.92, 28.89], [1.65, 6.82, 29.01], [0.0, 12.5, 30.48], [3.24, 8.07, 30.63], [-3.46, 4.56, 30.45], [-0.0, 2.27, 30.47], [5.47, 5.79, 44.36], [-5.43, 5.78, 43.56], [0.02, 0.05, 42.6], [-4.34, 6.93, 41.82], [0.02, 0.05, 40.01], [-4.34, 6.93, 39.26], [5.47, 5.78, 38.23], [-5.44, 5.78, 37.47], [5.47, 5.77, 35.6], [-5.42, 5.79, 34.77], [0.02, 0.05, 33.86], [-4.31, 7.02, 32.98], [1.11, 1.2, 44.36], [-3.25, 8.08, 43.56], [2.2, 2.34, 42.6], [-2.16, 9.22, 41.82], [2.2, 2.35, 40.01], [-2.16, 9.23, 39.26], [1.11, 1.2, 38.23], [-3.25, 8.08, 37.48], [1.11, 1.18, 35.64], [-3.26, 8.08, 34.87], [2.2, 2.36, 33.93], [-2.23, 9.15, 33.04], [3.29, 3.49, 44.36], [-1.07, 10.37, 43.56], [4.38, 4.64, 42.6], [0.02, 11.52, 41.82], [4.38, 4.64, 40.01], [0.02, 11.52, 39.26], [3.29, 3.49, 38.23], [-1.06, 10.38, 37.47], [3.31, 3.5, 35.63], [-1.08, 10.37, 34.75], [4.34, 4.64, 33.76], [0.01, 11.56, 32.97], [1.11, 10.37, 44.36], [-3.25, 3.49, 43.56], [-4.34, 4.64, 42.6], [-2.16, 4.64, 41.82], [-4.34, 4.64, 40.01], [-2.16, 4.64, 39.26], [1.11, 10.37, 38.23], [-3.26, 3.49, 37.47], [1.1, 10.38, 35.57], [-3.25, 3.49, 34.83], [-4.32, 4.64, 33.75], [-2.06, 4.66, 33.15], [-3.25, 5.79, 44.36], [-1.07, 5.78, 43.56], [-2.16, 6.93, 42.6], [0.02, 6.93, 41.82], [-2.16, 6.93, 40.01], [0.02, 6.93, 39.26], [-3.25, 5.78, 38.23], [-1.07, 5.79, 37.48], [-3.27, 5.78, 35.62], [-1.06, 5.81, 34.93], [-2.17, 6.94, 33.9], [-0.0, 6.9, 33.11], [-1.07, 8.08, 44.36], [1.11, 8.08, 43.56], [0.02, 9.23, 42.6], [2.2, 9.22, 41.82], [0.02, 9.23, 40.01], [2.2, 9.23, 39.26], [-1.07, 8.08, 38.23], [1.11, 8.09, 37.48], [-1.07, 8.1, 35.63], [1.11, 8.09, 34.83], [0.02, 9.24, 33.74], [2.29, 9.15, 33.05], [3.29, 8.08, 44.36], [-1.07, 1.2, 43.56], [-2.16, 2.34, 42.6], [0.02, 2.34, 41.82], [-2.16, 2.35, 40.01], [0.02, 2.35, 39.26], [3.29, 8.08, 38.23], [-1.07, 1.19, 37.48], [3.29, 8.08, 35.65], [-1.09, 1.17, 34.87], [-2.16, 2.33, 33.93], [0.03, 2.35, 33.23], [-1.07, 3.49, 44.36], [1.11, 3.49, 43.56], [0.02, 4.64, 42.6], [2.2, 4.64, 41.82], [0.02, 4.64, 40.01], [2.2, 4.64, 39.26], [-1.07, 3.49, 38.23], [1.12, 3.49, 37.48], [-1.08, 3.48, 35.67], [1.12, 3.49, 34.94], [0.01, 4.65, 34.0], [2.07, 4.66, 33.15], [1.11, 5.79, 44.36], [3.29, 5.78, 43.56], [2.2, 6.93, 42.6], [4.38, 6.93, 41.82], [2.2, 6.93, 40.01], [4.38, 6.93, 39.26], [1.11, 5.78, 38.23], [3.3, 5.78, 37.48], [1.12, 5.8, 35.67], [3.3, 5.79, 34.8], [2.19, 6.94, 33.9], [4.35, 6.99, 32.97]], "largest_force_eV_per_A": 0.055}, "notes_on_the_results": {"warnings": ["The Fermi level has reached r²SCAN's own conduction band, whose carriers hold it back, so the barriers are less sure. The edges are read just behind the relaxed atoms."]}, "run_times": ["structure search with the learned potential PET-MAD and D3 (188 atoms): 270 s on 16 vCPUs (AMD EPYC).", "r²SCAN+rVV10 potentials and edges of a bulk crystal in our DFT code (10 atoms): 11 s on 16 vCPUs (AMD EPYC).", "HSE06 band edges of a bulk crystal in our DFT code (10 atoms): 13 s on 16 vCPUs (AMD EPYC).", "r²SCAN+rVV10 relaxation of a slab in our DFT code, 5 runs (80 to 188 atoms): 91 to 746 s each on 16 vCPUs (Intel Xeon).", "r²SCAN+rVV10 single point of a slab in our DFT code, 2 runs (188 atoms): 364 to 552 s each on 60 vCPUs (Intel Xeon).", "r²SCAN+rVV10 single point of a slab in our DFT code, 3 runs (80 to 108 atoms): 81 to 223 s each on 16 vCPUs (AMD EPYC, Intel Xeon)."]}